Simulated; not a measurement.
{"formula": "IrPt3Sn4", "space_group": "P2/m", "property": "Bader charges", "method": {"name": "r²SCAN, with Bader's analysis of the density", "program": "our DFT code", "known_error": "In our tests on over 100 crystals, our DFT code's and VASP's mean charges of an element differed by 0.01 e in the median, and by about 0.3 e at most, in perchlorates, where our DFT code's match a calculation with all the electrons."}, "notes": ["A Bader charge is not an oxidation state: in a salt it's usually smaller, and in an alloy it also counts how the atoms share the space.", "Our own script averages the atoms' charges, and gives any maximum of the density on a bond between two like atoms of a non-metal or metalloid to those atoms.", "Electrons between the atoms, as in an electride, count as an atom's unless the density has a maximum there.", "The values leave out spin–orbit coupling."], "values": {"mean_charges_e": {"Ir": -0.95, "Pt": -0.92, "Sn": 0.92}, "mean_basin_volumes_Å3": {"Ir": 21.9, "Pt": 22.2, "Sn": 18.1}}, "structure": {"cell": {"a": 5.518, "b": 4.09, "c": 7.115, "beta": 90.07}, "sites": [["Ir", "1a", 0, 0, 0], ["Pt", "1d", 0.5, 0, 0], ["Pt", "1f", 0, 0.5, 0.5], ["Pt", "1h", 0.5, 0.5, 0.5], ["Sn", "2m", 0.2475, 0, 0.3287], ["Sn", "2n", 0.2428, 0.5, 0.8369]], "relaxed_in": "r²SCAN", "starting_structure": "a guess, made by putting other elements into another crystal's structure, and relaxing or resizing it with learned potentials"}, "ground_state": {"method": "r²SCAN", "program": "our DFT code", "energy_above_hull_meV_per_atom": 0, "magnetic_order": "none"}, "run_times": {"this_property": ["Our DFT code, r²SCAN single point with Bader charges (8 atoms, 540 k-points): 9 s on 16 vCPUs (AMD EPYC)."]}}